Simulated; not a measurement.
{"subject": "Segregation of V to the Σ3 (111)[1-10] symmetric tilt boundary of Cu (fcc)", "series": ["Guests at the Σ3 (111)[1-10] symmetric tilt boundary of Cu (fcc), in which the guest changes", "V at the grain boundaries of Cu (fcc), in which the boundary changes", "V at the Σ3 (111)[1-10] symmetric tilt boundary of fcc metals, in which the host changes"], "method": "Plane-wave PAW r²SCAN, at a cutoff of 450 eV, with no spin–orbit coupling, zero-point energy or entropy. The periodic cell has 144 sites and one guest for every 0.66 nm² of the boundary, 8.8 Å from its images. Its size is fixed, and its second boundary, whose atoms are held, is 12.4 Å away. The learned potential PET-MAD proposed forms at the boundary from 15 starts. r²SCAN relaxed 2 of those forms, mostly the likeliest to be lowest. The perfect crystal, in a cell of 108 sites, was searched likewise. The starts had the guest both on sites and in holes, and an atom that it replaces goes to the perfect crystal. A guest beside a vacancy wasn't tried, and a large one may lie lower there. Relaxations ran to 0.015 eV/Å, looser than the program's default, on 6 k-points with a Gaussian smearing of 0.25 eV. Each energy is a single point on 35 k-points, at a smearing of 0.15 eV, with a search for lower electronic states, extrapolated to no smearing. In those the program solves a few k-points and interpolates to the rest, which isn't its default, and the search's trials take a coarser mesh. The other cells' meshes are about as dense. The other methods are such single points on r²SCAN's lowest structures, scaled to their own volume of Cu: PBEsol (360 eV, lengths × 0.9964) and RPBE (360 eV, lengths × 1.0269). Neighbours are an element's atoms up to 1.25 times as far as its nearest. A segregation energy is a form's energy less that of the guest's lowest form in the perfect crystal, so a negative one means that the boundary binds it. Whether the guest would dissolve or precipitate isn't tested.", "known_errors": "In our tests on 14 cases in metals, twice the area moved the lowest segregation energy by 0.04 eV on average (6% of the mean size, and at most 0.20 eV), and the change in the work of separation by 0.05 eV on average (5% of the mean size, and at most 0.39 eV). Harder searches on other potentials found a form over 0.05 eV lower, in the bulk or at the boundary, in none of 40 random cases, and on the faces in 1 of 40.", "lab_check": "This sort missed its lab check, of segregation energies in metals. Differences between guests' enthalpies in one metal were off by 0.43 eV, or 139% of their measured size. The median of three of our higher-energy boundaries stood for a polycrystal. Ours is the lowest site's energy at 0 K, while a measurement is made hot, and averages over many sites.", "clean_boundary": {"method": "r²SCAN", "crystal": "fcc", "sigma": 3, "disorientation_deg": 60.0, "energy_J_m2": 0.024, "excess_volume_A": -0.0, "work_of_separation_J_m2": 3.15, "roomiest_hole_radius_A": 1.79, "roomiest_hole_radius_in_the_bulk_A": 1.79, "repeat_in_coincidence_cells": 1, "found_by": "A search of 3,379 trials on interatomic potentials, ranked by the learned PET-MAD, varied the grains' slide, the boundary's number of atoms and its repeat, at the crystal's composition. r²SCAN relaxed the lowest candidates, and this is the lowest of those that ended soundly, or the simplest that ties with it."}, "in_the_perfect_crystal": [{"form": "in place of Cu", "r²SCAN": {"site_without_the_guest": {"neighbours": "12 Cu at a mean 2.53 Å", "Voronoi_volume_A3": 11.4}, "guest_to_neighbours_A": {"Cu": [2.56, 2.56, 2.56, 2.56, 2.56, 2.56, 2.56, 2.56, 2.56, 2.56, 2.56, 2.56]}, "guest_Voronoi_volume_A3": 11.9, "largest_move_of_the_host_A": 0.03, "guest_Bader_charge_e": 1.01, "guest_Hirshfeld_moment_muB": 2.01}, "PBEsol": {"guest_Hirshfeld_moment_muB": 1.49}, "RPBE": {"guest_Hirshfeld_moment_muB": 1.96}}], "at_the_boundary": [{"form": "in place of Cu, 2.1 Å from the plane", "such_places_per_nm2": 36.13, "r²SCAN": {"site_without_the_guest": {"neighbours": "12 Cu at a mean 2.53 Å", "Voronoi_volume_A3": 11.4}, "guest_to_neighbours_A": {"Cu": [2.56, 2.56, 2.56, 2.56, 2.56, 2.56, 2.56, 2.56, 2.56, 2.57, 2.57, 2.57]}, "guest_Voronoi_volume_A3": 11.9, "largest_move_of_the_host_A": 0.06, "guest_Bader_charge_e": 1.02, "guest_Hirshfeld_moment_muB": 2.01, "segregation_energy_eV": 0.02}, "PBEsol": {"guest_Hirshfeld_moment_muB": 1.42}, "RPBE": {"guest_Hirshfeld_moment_muB": 1.93}}, {"form": "in place of Cu, on the plane", "such_places_per_nm2": 18.06, "r²SCAN": {"site_without_the_guest": {"neighbours": "12 Cu at a mean 2.53 Å", "Voronoi_volume_A3": 11.4}, "guest_to_neighbours_A": {"Cu": [2.56, 2.56, 2.56, 2.56, 2.56, 2.56, 2.57, 2.57, 2.57, 2.57, 2.57, 2.57]}, "guest_Voronoi_volume_A3": 11.9, "largest_move_of_the_host_A": 0.07, "guest_Bader_charge_e": 1.01, "guest_Hirshfeld_moment_muB": 2.08, "segregation_energy_eV": 0.05}}], "lowest_form": {"segregation_energy_eV": {"r²SCAN": 0.02, "PBEsol": 0.01, "RPBE": 0.01}, "agreement": "In r²SCAN, PBEsol and RPBE the value is within 0.05 eV of zero."}, "cohesion": {"method": "The cell is parted at the weakest cut that was found for the clean boundary (others may be as weak) by 13 Å of vacuum, with a dipole correction, and relaxed. The change in the work of separation is the guest's energy on the faces less that in its lowest form at the boundary (Rice and Wang's measure), so a positive one strengthens it and a negative one embrittles it. This is ideal brittle parting, with no plasticity, and it matters only as far as the guest gathers there. r²SCAN relaxed 2 of the potential's forms on the faces.", "lab_check": "This sort passed its lab check, of the sign of a guest's effect on cohesion in metals. Most of those measurements are loose, and the size of the change is unchecked.", "with_the_guest_in_its_lowest_form_on_or_just_under_either_face": {"form": "in place of Cu, 1.9 Å beneath the outermost plane of a face", "r²SCAN": {"site_without_the_guest": {"neighbours": "12 Cu at a mean 2.52 Å", "Voronoi_volume_A3": 11.3}, "guest_to_neighbours_A": {"Cu": [2.52, 2.52, 2.52, 2.56, 2.56, 2.56, 2.56, 2.56, 2.56, 2.61, 2.61, 2.61]}, "guest_Voronoi_volume_A3": 11.9, "largest_move_of_the_host_A": 0.11, "guest_Bader_charge_e": 1.03, "guest_Hirshfeld_moment_muB": 2.0, "change_in_work_function_eV": -0.02, "segregation_energy_eV": 0.0}, "PBEsol": {"guest_Hirshfeld_moment_muB": 1.5}, "RPBE": {"guest_Hirshfeld_moment_muB": 1.96}, "change_in_work_of_separation_eV_per_guest": {"r²SCAN": -0.03, "PBEsol": -0.01, "RPBE": -0.02}, "at_this_coverage": {"r²SCAN": {"J_m2": -0.01, "percent_of_the_clean_work": -0.2}}, "agreement": "In r²SCAN, PBEsol and RPBE the value is within 0.05 eV of zero."}, "with_the_guest_left_where_that_cut_finds_it": "the same form"}, "structure": {"about": "The lowest form at the boundary, relaxed in r²SCAN, in Å, from the guest outwards. The boundary is normal to z.", "cell": [[7.585, -4.379, 0.0], [7.585, 4.379, 0.0], [0.0, 0.0, 24.772]], "atoms": "V 0.00 0.00 0.00; Cu 2.56 0.00 -0.01; Cu 1.28 -2.21 -0.01; Cu -2.56 0.00 0.00; Cu -1.28 2.21 0.00; Cu 1.28 2.21 0.00; Cu -1.28 -2.21 0.00; Cu 1.28 -0.74 2.09; Cu -1.28 0.74 -2.10; Cu -1.29 -0.74 2.09; Cu -0.01 1.48 2.09; Cu 0.00 -1.48 -2.10; Cu 1.28 0.74 -2.10; Cu 0.00 -2.91 2.07; Cu 2.51 1.46 2.07; Cu -2.52 -1.45 -2.07; Cu 0.00 2.91 -2.07; Cu 2.52 -1.46 -2.07; Cu -2.52 1.46 2.06; Cu 0.00 0.00 4.14; Cu 3.79 -2.19 0.00; Cu -3.79 -2.19 0.00; Cu 3.79 -0.73 2.07; Cu -3.80 0.73 -2.07; Cu -1.26 -0.73 -4.14; Cu 0.01 1.46 -4.14; Cu -3.81 -0.73 2.07; Cu 3.80 0.73 -2.07; Cu 1.27 -0.73 -4.14; Cu -1.26 -2.20 4.15; Cu 1.27 2.19 4.15; Cu -2.53 0.00 4.15; Cu 1.27 -2.20 4.15; Cu 2.54 0.00 4.15; Cu -1.27 2.19 4.15; Cu 5.06 0.00 -0.01; Cu -5.06 0.00 -0.01; Cu -2.53 1.46 -4.15; Cu 0.01 -2.94 -4.15; Cu 2.55 1.46 -4.15; Cu 5.04 1.46 2.07; Cu -5.04 -1.46 -2.07; Cu -3.78 -0.73 -4.13; Cu 5.05 -1.46 -2.07; Cu -1.26 3.64 -4.13; Cu -5.05 1.46 2.07; Cu -2.52 -2.92 -4.13; Cu 1.27 3.64 -4.13; Cu 3.80 -0.73 -4.13; Cu -3.79 -2.19 4.13; Cu 0.00 4.38 4.13; Cu 3.79 -2.19 4.13; Cu 0.01 -0.01 -6.20; Cu -1.26 0.73 6.20; Cu 0.01 -1.46 6.20; Cu 1.27 0.73 6.20; Cu -5.06 0.00 4.13; Cu 5.06 0.00 4.13; Cu 6.32 -0.72 2.07; Cu -6.32 0.72 -2.07; Cu -5.05 1.46 -4.13; Cu -2.52 0.00 -6.20; Cu -1.25 2.18 -6.20; Cu -6.33 -0.72 2.07; Cu 6.33 0.72 -2.07; Cu -1.25 -2.20 -6.20; Cu 1.28 2.18 -6.20; Cu 1.28 -2.20 -6.20; Cu 2.54 -0.01 -6.20; Cu -2.52 -1.46 6.20; Cu 0.01 2.92 6.20; Cu 2.53 -1.46 6.20; Cu -3.79 0.73 6.20; Cu -2.53 2.92 6.20; Cu 3.80 0.73 6.20; Cu 7.58 0.00 0.00; Cu -3.78 -2.19 -6.20; Cu 0.01 4.37 -6.20; Cu -3.79 2.19 -6.20; Cu -5.05 -0.01 -6.20; Cu 5.07 -0.01 -6.20; Cu -5.05 -1.46 6.20; Cu -1.25 0.72 -8.26; Cu -1.26 -0.73 8.26; Cu 0.01 1.46 8.26; Cu 1.27 -0.73 8.26; Cu 0.02 -1.47 -8.26; Cu 1.28 0.72 -8.26; Cu -2.52 1.46 8.26; Cu -2.51 -1.47 -8.26; Cu 0.02 2.91 -8.26; Cu 0.01 -2.92 8.26; Cu 2.54 1.46 8.26; Cu 2.54 -1.47 -8.26; Cu -6.32 0.72 6.20; Cu 6.33 0.72 6.20; Cu -3.78 0.72 -8.26; Cu -2.51 2.91 -8.26; Cu -3.78 -0.73 8.26; Cu -1.26 3.64 8.26; Cu -2.52 -2.92 8.26; Cu 1.27 3.64 8.26; Cu -1.25 -3.66 -8.26; Cu 3.80 -0.73 8.26; Cu 3.81 0.72 -8.26; Cu -5.04 -1.47 -8.26; Cu -5.05 1.46 8.26; Cu 0.01 -0.01 10.32; Cu -6.30 0.72 -8.26; Cu -1.24 -0.74 -10.33; Cu 0.02 1.45 -10.33; Cu 1.29 -0.74 -10.33; Cu -2.52 -0.01 10.32; Cu -1.25 2.18 10.32; Cu -1.25 -2.19 10.32; Cu 1.28 2.18 10.32; Cu 1.27 -2.20 10.32; Cu 2.54 -0.01 10.32; Cu -2.51 1.45 -10.33; Cu 0.02 -2.93 -10.33; Cu 2.55 1.45 -10.33; Cu -3.77 -0.74 -10.33; Cu -1.24 3.64 -10.33; Cu -2.51 -2.93 -10.33; Cu 3.81 -0.74 -10.33; Cu -3.78 2.18 10.32; Cu -3.78 -2.20 10.32; Cu -5.05 -0.01 10.32; Cu 5.07 -0.01 10.32; Cu -5.03 1.45 -10.33; Cu -6.30 -0.74 -10.33; Cu -1.25 0.72 12.38; Cu 0.02 -1.47 12.38; Cu 1.28 0.72 12.38; Cu -2.51 -1.47 12.38; Cu 0.02 2.91 12.38; Cu 2.54 -1.47 12.38; Cu -7.57 -0.01 10.32; Cu -3.78 0.72 12.38; Cu -2.51 2.91 12.38; Cu -1.25 -3.66 12.38; Cu 3.81 0.72 12.38; Cu -5.04 -1.47 12.38; Cu -6.30 0.72 12.38"}, "run_times": ["relaxations with the learned potential PET-MAD, which propose the guest's sites, 3 runs (108 to 144 atoms): 140 to 255 s each on 16 vCPUs (AMD EPYC).", "r²SCAN relaxation, 6 runs (108 to 144 atoms): 95 to 1,747 s each on 8 vCPUs (AMD EPYC, Intel Xeon).", "r²SCAN single point, with a search for lower electronic states, in the DFT code, 4 runs (108 to 144 atoms): 354 to 921 s each on 16 vCPUs (AMD EPYC).", "PBEsol stresses of the perfect crystal, for its lattice, in the DFT code (1 atoms): 4 s on 16 vCPUs (AMD EPYC).", "PBEsol single point, with a search for lower electronic states, in the DFT code, 2 runs (108 to 144 atoms): 303 to 351 s each on 16 vCPUs (AMD EPYC).", "PBEsol single point, with a search for lower electronic states, in the DFT code (108 atoms): 319 s on 8 vCPUs (AMD EPYC).", "RPBE stresses of the perfect crystal, for its lattice, in the DFT code (1 atoms): 5 s on 16 vCPUs (AMD EPYC).", "RPBE single point, with a search for lower electronic states, in the DFT code, 2 runs (108 to 144 atoms): 362 to 857 s each on 16 vCPUs (AMD EPYC, Intel Xeon Platinum 8488C).", "RPBE single point, with a search for lower electronic states, in the DFT code (108 atoms): 466 s on 8 vCPUs (AMD EPYC).", "r²SCAN relaxation, 5 runs (144 atoms): 144 to 943 s each on 16 vCPUs (AMD EPYC, Intel Xeon, Intel Xeon 6975P-C, Intel Xeon Platinum 8488C).", "r²SCAN single point, with a search for lower electronic states, in the DFT code, 4 runs (144 atoms): 48 to 90 s each on one H100.", "PBEsol single point, with a search for lower electronic states, in the DFT code, 2 runs (144 atoms): 35 to 36 s each on one H100.", "RPBE single point, with a search for lower electronic states, in the DFT code, 2 runs (144 atoms): 31 to 39 s each on one H100.", "r²SCAN relaxation (144 atoms): 16 s on one H100.", "PBEsol single point, with a search for lower electronic states, in the DFT code (144 atoms): 35 s on one H200.", "RPBE single point, with a search for lower electronic states, in the DFT code (144 atoms): 42 s on one H200."]}